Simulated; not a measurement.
{"material": "amorphous Sb₂₄Ge₂₁Si₈Se₄₇", "family": "chalcogenide glasses", "design": {"Ge": 21, "As": 0, "Sb": 24, "Si": 8, "Ga": 0, "chalcogens": {"Se": 100}}, "nominal_atomic_percent": {"Sb": 24, "Ge": 21, "Si": 8, "Se": 47.0}, "method": "One small cell of this glass, which a learned potential quenched from the melt. r²SCAN-D3 in the DFT code relaxed the atoms without spin, in a cell whose volume the potential had set, and HSE06 was run on the result. A gap lies between a cell's highest filled and lowest empty levels at Γ. The gap without tail states leaves about four orbitals per hundred atoms out of each band. The formation energy is from the elements' crystals, with no correction. The quench is many orders of magnitude faster than any real melt's, and the glass has no hydrogen or pores, so a deposited film may be denser or lighter. This composition may crystallise or unmix when it is really melted. In tests r²SCAN-D3 lowered the potential's resting cells by 20 to 75 meV/atom, so the potential's structures are approximate.", "check_against_measurements": "None of these values has been checked against measurements.", "atoms_in_the_cell": {"Ge": 17, "Sb": 18, "Se": 37, "Si": 6}, "shows_crystalline_order": false, "formation_energy_ev_per_atom": -0.134, "r2scan_gap_ev": 0.629, "r2scan_gap_without_tail_states_ev": 1.377, "hse06_gap_ev": 0.848, "hse06_gap_without_tail_states_ev": 1.727, "relaxation": {"converged": true, "steps": 23, "energy_change_ev": -1.717, "largest_force_left_ev_per_angstrom": 0.036}, "structure_from_the_learned_potential": {"cubic_cell_side_angstrom": 13.249, "positions_angstrom": {"Ge": [[5.651, 10.188, 7.144], [12.857, 8.587, 5.35], [0.633, 2.389, 1.666], [12.993, 6.025, 8.374], [9.045, 10.719, 13.036], [0.212, 2.171, 8.539], [2.917, 9.254, 10.292], [8.025, 7.501, 7.202], [6.894, 3.237, 1.683], [9.246, 11.54, 7.588], [9.23, 0.302, 4.926], [4.202, 6.697, 12.708], [5.789, 6.553, 9.857], [0.871, 8.071, 7.505], [4.452, 8.371, 8.529], [3.902, 11.25, 11.692], [9.757, 12.282, 11.225]], "Sb": [[5.474, 2.443, 9.36], [5.603, 13.066, 6.348], [4.594, 4.296, 11.472], [9.143, 4.137, 8.609], [4.33, 3.1, 0.909], [9.774, 8.152, 12.923], [12.134, 11.975, 0.778], [4.976, 2.623, 5.325], [1.638, 4.315, 11.122], [13.229, 8.131, 1.303], [2.593, 0.111, 3.528], [7.568, 3.385, 4.299], [12.162, 5.85, 10.887], [6.739, 6.988, 2.117], [11.078, 5.185, 6.662], [10.562, 8.101, 2.492], [12.214, 9.572, 12.29], [0.23, 10.397, 3.004]], "Se": [[10.93, 11.592, 9.229], [2.127, 7.525, 11.855], [0.208, 13.012, 4.633], [1.559, 4.388, 8.465], [9.87, 11.393, 1.939], [10.909, 3.646, 10.466], [10.979, 1.858, 6.015], [8.228, 1.397, 0.916], [7.809, 5.14, 0.595], [10.5, 7.727, 6.631], [3.085, 7.41, 6.857], [5.216, 4.136, 7.424], [1.758, 11.922, 12.909], [4.104, 9.97, 1.902], [6.068, 9.092, 4.966], [3.996, 12.277, 9.432], [0.714, 3.347, 4.293], [1.5, 1.614, 10.807], [8.355, 6.482, 9.558], [3.132, 11.396, 5.221], [5.95, 8.046, 11.851], [8.079, 0.443, 7.253], [0.921, 6.801, 4.177], [7.779, 0.334, 10.688], [11.378, 0.484, 12.121], [4.232, 6.183, 1.797], [2.126, 1.199, 7.278], [0.897, 9.827, 9.121], [10.049, 11.206, 5.426], [6.969, 5.889, 4.479], [4.657, 0.684, 12.99], [7.75, 9.849, 8.434], [6.741, 11.204, 0.043], [0.335, 4.75, 1.007], [10.726, 5.496, 3.122], [6.263, 12.562, 3.824], [11.476, 1.864, 2.176]], "Si": [[6.868, 0.193, 12.795], [12.97, 5.15, 3.167], [2.326, 11.384, 1.808], [12.336, 1.704, 4.237], [3.173, 1.152, 9.265], [4.9, 10.727, 3.927]]}}, "structure_relaxed_by_dft": {"cubic_cell_side_angstrom": 13.249, "positions_angstrom": {"Ge": [[5.553, 10.368, 7.199], [12.653, 8.335, 4.964], [0.958, 2.29, 1.724], [12.843, 6.03, 8.15], [9.009, 10.714, 13.045], [0.195, 1.921, 8.728], [2.764, 9.175, 10.055], [8.005, 7.792, 7.443], [6.882, 3.261, 1.687], [9.285, 11.615, 7.686], [9.234, 0.382, 4.972], [4.087, 6.579, 12.55], [5.677, 6.452, 9.871], [0.839, 8.014, 7.114], [4.432, 8.247, 8.389], [3.758, 10.692, 11.898], [9.88, 12.415, 11.36]], "Sb": [[5.401, 2.007, 9.31], [5.723, 0.206, 6.994], [4.451, 4.3, 11.296], [8.989, 4.167, 8.658], [4.406, 3.052, 0.695], [9.801, 8.248, 12.555], [12.129, 11.883, 0.886], [4.991, 2.571, 5.453], [1.3, 4.643, 10.991], [13.243, 8.314, 1.147], [3.047, 0.131, 3.66], [7.465, 3.522, 4.298], [11.933, 6.084, 10.68], [6.592, 6.98, 2.061], [10.711, 5.471, 6.607], [10.609, 7.949, 2.187], [12.249, 9.728, 12.163], [0.413, 10.41, 3.191]], "Se": [[10.971, 11.762, 9.302], [1.927, 7.259, 11.579], [0.264, 12.824, 4.778], [1.373, 4.329, 8.363], [9.842, 11.297, 1.983], [10.741, 3.799, 10.517], [11.035, 1.939, 5.94], [8.27, 1.423, 1.118], [7.822, 5.222, 0.672], [10.433, 7.989, 7.284], [3.123, 7.325, 6.662], [5.224, 4.031, 7.624], [1.83, 11.883, 13.125], [4.142, 9.819, 2.154], [6.521, 9.584, 5.009], [4.208, 12.024, 9.783], [0.792, 3.269, 4.202], [1.505, 1.4, 10.869], [8.157, 6.456, 9.691], [3.272, 11.409, 5.404], [5.764, 8.069, 11.792], [8.322, 0.605, 7.382], [1.037, 6.692, 4.02], [8.036, 0.573, 10.765], [11.526, 0.503, 12.318], [4.087, 6.234, 1.658], [2.027, 0.833, 7.408], [0.833, 9.712, 8.779], [10.147, 11.318, 5.557], [6.621, 5.974, 4.465], [4.803, 0.796, 12.73], [7.658, 10.112, 8.635], [6.739, 11.334, 13.217], [0.661, 4.617, 0.901], [10.821, 5.301, 2.807], [5.749, 12.964, 3.361], [11.736, 1.535, 2.144]], "Si": [[7.015, 0.309, 12.812], [13.05, 5.112, 2.962], [2.488, 11.388, 1.999], [12.46, 1.519, 4.277], [3.104, 0.774, 9.389], [5.021, 10.906, 3.991]]}}, "run_times": ["a learned potential's quench at 0.5 K/ps in LAMMPS, 4 melts to a run, 4 runs (400 atoms): 4,452 to 5,730 s each on 4 vCPUs (AMD EPYC, Intel Xeon).", "a learned potential's quench of 6 small cells in LAMMPS (81 atoms): 245 s on 4 vCPUs (AMD EPYC).", "r²SCAN-D3 relaxation, 6 runs (78 to 83 atoms): 204 to 370 s each on 16 vCPUs (AMD EPYC, Intel Xeon).", "r²SCAN-D3 single point, 6 runs (78 to 83 atoms): 9 to 61 s each on 16 vCPUs (AMD EPYC, Intel Xeon).", "HSE06 single point, 6 runs (78 to 83 atoms): 27 to 50 s each on 16 vCPUs (AMD EPYC, Intel Xeon)."]}